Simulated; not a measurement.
{"material": "F-43m YPtSb(110) on P-4m2 CdZnTe₂(100) [zincblende (110)]", "family": "junctions of semiconductors and insulators", "design": {"substrate": "CdZnTe2", "film": "YPtSb", "fit": 1}, "method": "One abrupt interface between two stoichiometric slabs in vacuum, at 0 K, with the film strained to the substrate. Indices are on the axes of each space group's standard setting. Each crystal was relaxed beforehand in r²SCAN+rVV10 in VASP. The learned potential PET-MAD ranked its faces and endings, and with D3 chose the arrangement, and but for magnetic metals and some other magnets set the film's thinning and inner displacements and each slab's far face, which DFT holds as they are. r²SCAN+rVV10 in our DFT code (PAW, 480 eV, dipole correction) relaxed up to 6 Å on each side of the interface, and the same atoms of each slab alone, for up to three pairs of endings. The values are those of the pair with the highest work of separation less the cost of its two cuts, which is the potential's less what the bare slabs gain in DFT. Band edges are those of the unstrained bulk crystals in HSE06, plus any spin–orbit shift from r²SCAN in VASP, lined up by the atoms' potentials in each slab's middle, and followed to the interface along any field there.", "check_against_measurements": {"summary": "The valence offsets were compared with published measurements on 103 pairs, whatever face was measured, and the conduction offsets on 40, many of them derived from measured gaps. They were 0.91 and 0.93 eV off (root mean square). Half of the valence offsets were within 0.38 eV, but 19 missed by over 1 eV, and the worst by 3.9 eV. Sorted afterwards, those with a face that is said to be made neutral by a partly filled plane, or with a warning of a field, did no better than predicting no change, and those with a gap of over 6 eV were about 1.2 eV off. The work and the dipole are unchecked. About a fifth of the library was added after this comparison: most of its magnets, ordered alloys and semimetals, every crystal of over 24 atoms, and those with Pr, Nd or a noble gas.", "properties": {"valence offset": {"bar": "missed, with a mean error in a change of 0.92 eV, against a bar of 0.35 and 1.76 for predicting no change", "least_change_taken_as_resolved": "0.95 eV"}, "conduction offset": {"bar": "missed, with a mean error in a change of 0.70 eV, against a bar of 0.35 and 1.42 for predicting no change", "least_change_taken_as_resolved": "0.95 eV"}}}, "known_limit": "Our DFT code often warns that a k-mesh, which is shifted off Γ, lacks the crystal's symmetry. For 107 bulk crystals with that warning, the HSE06 gaps were within 0.1 eV of VASP's. Its effect on the slabs is untested.", "warnings": ["Under this face, CdZnTe₂'s ordered cell has planes with unlike shares of Cd and Zn, where a random alloy's are alike. So its bare levels and the values belong to this ordering and ending, and needn't be the alloy's.", "CdZnTe₂ is a small ordered cell, which stands for a crystal whose mixed atoms are usually disordered. Its gap and band edges may differ from a random one's by a few tenths of an eV.", "Nothing tests how far the two crystals would react in time, or whether this interface could be grown. Other faces, endings or oxygen contents can give very different values."], "caution": "Some of these results are doubtful; see the notes after them.", "substrate": {"formula": "CdZnTe2", "space_group": "P-4m2", "lattice_lengths_A": [4.431, 4.431, 6.381], "face": "(100)", "cells_in_the_ending": 1, "outer_planes_before_relaxing": "CdTe, ZnTe at 2.2 Å", "on_the_relaxed_bare_face": "each element's outermost atom lies at a depth of 0.0 Å for Te, 0.7 Å for Cd and 2.3 Å for Zn", "hse06_gap_eV": 1.53, "r2scan_rvv10_gap_without_spin_orbit_coupling_eV": 1.36, "spin_orbit_coupling_included": true, "bare_ionisation_energy_eV": 5.32, "bare_electron_affinity_eV": 3.79}, "film": {"formula": "YPtSb", "space_group": "F-43m", "lattice_lengths_A": [6.566, 6.566, 6.566], "face": "(110)", "cells_in_the_ending": 1, "outer_planes_before_relaxing": "YPtSb, YPtSb at 2.3 Å", "on_the_relaxed_bare_face": "each element's outermost atom lies at a depth of 0.0 Å for Sb, 0.2 Å for Y and 0.4 Å for Pt", "note": "The lattice lengths are the unstrained crystal's, and the bare levels the strained film's.", "hse06_gap_eV": 0.64, "r2scan_rvv10_gap_without_spin_orbit_coupling_eV": 0.53, "spin_orbit_coupling_included": true, "bare_ionisation_energy_eV": 3.59, "bare_electron_affinity_eV": 2.95}, "fit": "1 cell of YPtSb(110) on 1 of CdZnTe₂(100), with [1-10] along [010], in 28.3 Å² and 50 atoms; the film is strained by −2.8% and −4.6% in the plane and +3.5% along its normal", "values": {"valence_offset_eV": 1.66, "conduction_offset_eV": 0.77, "work_of_separation_J_per_m2": 1.35, "shortest_distance_across_A": 2.8, "interface_dipole_eV": -0.07, "alignment": "a broken gap (type III), with the lower conduction edge in CdZnTe₂ and the higher valence edge in YPtSb"}, "standard_errors": {"valence_offset_eV": 0.2, "conduction_offset_eV": 0.2, "interface_dipole_eV": 0.21, "shortest_distance_across_A": 0.07}, "definitions": {"valence_offset_eV": "The film's valence edge less the substrate's.", "conduction_offset_eV": "The film's conduction edge less the substrate's.", "work_of_separation_J_per_m2": "The energy to part the interface into two relaxed slabs, with the film still strained.", "shortest_distance_across_A": "The shortest distance between an atom of the substrate and one of the film.", "interface_dipole_eV": "How far joining raises the film's levels against the substrate's, from where a common vacuum level puts them.", "standard_errors": "Rough allowances for tied endings, a field in a slab, charge in r²SCAN's bands or a semimetal's gap on the k-mesh. They aren't statistical, and leave out the method's own error."}, "search": ["the learned potential PET-MAD, with D3's dispersion, relaxed 32 placings of 2 pairs of endings, and has a work of separation of 1.33 J/m² for this one", "CdZnTe₂ ends, before relaxing and in one cell of its face, in CdTe, ZnTe at 2.2 Å", "YPtSb ends, before relaxing and in one cell of its face, in YPtSb, YPtSb at 2.3 Å", "CdZnTe₂'s indices are on its ordered cell's axes, and its (100) is the (110) face of its parent zincblende"], "other_endings": ["in the same DFT with CdZnTe₂ ending in ZnTe, CdTe at 2.2 Å, which ranks 0.00 J/m² behind: valence offset +1.63 eV, conduction offset +0.74 eV, dipole −0.20 eV and work of separation 1.35 J/m², with a bare ionisation energy of 5.42 eV for CdZnTe₂ and Sb–Zn nearest across (its joined cell's furthest atom, of Zn, moved 0.25 Å; less sure, for charge in r²SCAN's own bands and states deep in a bare slab's gap)", "another pair of endings ties with the first, in this ranking or in the potential's alone, so its values could have come first"], "bonding": "shortest distance across 2.80 Å (Sb–Cd, the film's atom first); contacts within 1.17 times their covalent radii and 0.7 Å of both atoms' shortest: Sb–Cd 3.5 per nm² at 2.80 Å, Pt–Te 3.5 per nm² at 2.97 Å, Y–Cd 3.5 per nm² at 3.12 Å, Y–Te 7.1 per nm² at 3.22–3.23 Å", "structure": {"cell_A": [[4.431, 0.0, 0.0], [0.0, 6.381, 0.0], [0.0, 0.0, 57.6]], "symbols": "Zn Te Cd Te Zn Te Cd Te Zn Te Cd Te Zn Te Cd Te Zn Te Cd Te Y Pt Sb Y Pt Sb Y Pt Sb Y Pt Sb Y Pt Sb Y Pt Sb Y Pt Sb Y Pt Sb Y Pt Sb Y Pt Sb", "substrate_atoms": 20, "positions_from_the_learned_potential_A": [[2.21, 2.78, 7.42], [4.43, 1.64, 6.63], [0.0, 0.09, 8.98], [2.21, 4.72, 9.15], [2.22, 3.19, 11.3], [0.0, 1.73, 11.3], [0.0, 0.0, 13.52], [2.22, 4.65, 13.52], [2.22, 3.19, 15.73], [0.0, 1.73, 15.73], [0.0, 0.0, 17.95], [2.22, 4.65, 17.95], [2.22, 3.19, 20.16], [0.0, 1.73, 20.16], [0.01, 6.35, 22.32], [2.22, 4.65, 22.4], [2.22, 3.19, 24.6], [0.01, 1.74, 24.52], [0.0, 0.2, 26.77], [2.22, 4.52, 26.9], [2.23, 1.39, 50.87], [0.01, 6.07, 50.66], [2.23, 4.5, 50.97], [0.02, 4.55, 48.43], [2.23, 2.88, 48.47], [0.02, 1.32, 48.44], [2.23, 1.38, 46.05], [0.02, 6.1, 46.05], [2.23, 4.5, 46.05], [0.02, 4.57, 43.65], [2.23, 2.91, 43.65], [0.02, 1.31, 43.65], [2.23, 1.38, 41.24], [0.02, 6.1, 41.24], [2.23, 4.5, 41.24], [0.02, 4.57, 38.84], [2.23, 2.91, 38.84], [0.02, 1.31, 38.84], [2.23, 1.38, 36.44], [0.02, 6.1, 36.44], [2.23, 4.5, 36.44], [0.02, 4.57, 34.04], [2.23, 2.91, 34.04], [0.02, 1.31, 34.04], [2.23, 1.37, 31.66], [0.01, 6.08, 31.64], [2.23, 4.51, 31.66], [0.01, 4.6, 29.22], [2.23, 2.92, 29.36], [0.01, 1.36, 29.32]], "relaxed_positions_A": [[2.21, 2.78, 7.42], [4.43, 1.64, 6.63], [0.0, 0.09, 8.98], [2.21, 4.72, 9.15], [2.22, 3.19, 11.3], [0.0, 1.73, 11.3], [0.0, 0.0, 13.52], [2.22, 4.65, 13.52], [2.22, 3.19, 15.73], [0.0, 1.73, 15.73], [0.0, 0.0, 17.95], [2.22, 4.65, 17.95], [2.22, 3.19, 20.16], [0.0, 1.73, 20.16], [0.0, 6.35, 22.35], [2.22, 4.64, 22.39], [2.22, 3.19, 24.62], [0.01, 1.73, 24.54], [0.01, 0.16, 26.79], [2.23, 4.51, 26.9], [2.23, 1.4, 50.89], [0.01, 6.07, 50.68], [2.23, 4.51, 50.99], [0.01, 4.56, 48.45], [2.22, 2.89, 48.49], [0.01, 1.33, 48.46], [2.23, 1.39, 46.07], [0.01, 6.11, 46.07], [2.23, 4.51, 46.07], [0.01, 4.58, 43.67], [2.23, 2.92, 43.67], [0.01, 1.32, 43.67], [2.23, 1.39, 41.27], [0.01, 6.11, 41.27], [2.23, 4.51, 41.27], [0.01, 4.58, 38.87], [2.23, 2.92, 38.87], [0.01, 1.32, 38.87], [2.23, 1.39, 36.47], [0.01, 6.11, 36.46], [2.23, 4.51, 36.47], [0.01, 4.58, 34.06], [2.23, 2.92, 34.06], [0.01, 1.32, 34.06], [2.23, 1.38, 31.68], [0.01, 6.08, 31.66], [2.23, 4.52, 31.67], [0.01, 4.62, 29.24], [2.23, 2.96, 29.42], [0.01, 1.38, 29.3]], "largest_force_eV_per_A": 0.011}, "notes_on_the_results": {"warnings": ["In the slab of YPtSb, the elements' potentials have shifted from the bulk's by amounts that differ by 0.27 eV, and their mean places its edges.", "Alone, the slab of YPtSb has states deep in its gap, as a face that isn't fully reconstructed does. Its bare levels, the dipole and the work may therefore be far from a real surface's, and so may the line-up where the crystals hardly bond.", "In r²SCAN's narrower gaps the two crystals' bands overlap, so charge that passes between them may make the offsets too small."]}, "run_times": ["structure search with the learned potential PET-MAD and D3 (50 atoms): 134 s on 16 vCPUs (AMD EPYC).", "r²SCAN+rVV10 potentials and edges of a bulk crystal in our DFT code, 2 runs (3 to 4 atoms): 5 to 6 s each on 16 vCPUs (AMD EPYC).", "HSE06 band edges of a bulk crystal in our DFT code, 2 runs (3 to 4 atoms): 8 to 9 s each on 16 vCPUs (AMD EPYC).", "r²SCAN+rVV10 relaxation of a slab in our DFT code, 5 runs (20 to 50 atoms): 26 to 226 s each on 16 vCPUs (AMD EPYC, Intel Xeon).", "r²SCAN+rVV10 single point of a slab in our DFT code, 5 runs (20 to 50 atoms): 25 to 143 s each on 16 vCPUs (AMD EPYC, Intel Xeon)."]}